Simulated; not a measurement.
{"material": "P6₃/mmc MoTe₂(0001) on R-3 YI₃(0001)", "family": "junctions of semiconductors and insulators", "design": {"substrate": "YI3", "film": "MoTe2", "fit": 1}, "method": "One abrupt interface between two stoichiometric slabs in vacuum, at 0 K, with the film strained to the substrate. Indices are on the axes of each space group's standard setting. Each crystal was relaxed beforehand in r²SCAN+rVV10 in VASP. The learned potential PET-MAD ranked its faces and endings, and with D3 chose the arrangement, and but for magnetic metals and some other magnets set the film's thinning and inner displacements and each slab's far face, which DFT holds as they are. r²SCAN+rVV10 in our DFT code (PAW, 480 eV, dipole correction) relaxed up to 6 Å on each side of the interface, and the same atoms of each slab alone, for up to three pairs of endings. The values are those of the pair with the highest work of separation less the cost of its two cuts, which is the potential's less what the bare slabs gain in DFT. Band edges are those of the unstrained bulk crystals in HSE06, plus any spin–orbit shift from r²SCAN in VASP, lined up by the atoms' potentials in each slab's middle, and followed to the interface along any field there.", "check_against_measurements": {"summary": "The valence offsets were compared with published measurements on 103 pairs, whatever face was measured, and the conduction offsets on 40, many of them derived from measured gaps. They were 0.91 and 0.93 eV off (root mean square). Half of the valence offsets were within 0.38 eV, but 19 missed by over 1 eV, and the worst by 3.9 eV. Sorted afterwards, those with a face that is said to be made neutral by a partly filled plane, or with a warning of a field, did no better than predicting no change, and those with a gap of over 6 eV were about 1.2 eV off. The work and the dipole are unchecked. About a fifth of the library was added after this comparison: most of its magnets, ordered alloys and semimetals, every crystal of over 24 atoms, and those with Pr, Nd or a noble gas.", "properties": {"valence offset": {"bar": "missed, with a mean error in a change of 0.92 eV, against a bar of 0.35 and 1.76 for predicting no change", "least_change_taken_as_resolved": "0.95 eV"}, "conduction offset": {"bar": "missed, with a mean error in a change of 0.70 eV, against a bar of 0.35 and 1.42 for predicting no change", "least_change_taken_as_resolved": "0.95 eV"}}}, "known_limit": "Our DFT code often warns that a k-mesh, which is shifted off Γ, lacks the crystal's symmetry. For 107 bulk crystals with that warning, the HSE06 gaps were within 0.1 eV of VASP's. Its effect on the slabs is untested.", "warnings": ["Nothing tests how far the two crystals would react in time, or whether this interface could be grown. Other faces, endings or oxygen contents can give very different values."], "substrate": {"formula": "YI3", "space_group": "R-3", "lattice_lengths_A": [7.508, 7.508, 20.867], "face": "(0001)", "cells_in_the_ending": 1, "outer_planes_before_relaxing": "I₃, Y₂ at 1.8 Å", "on_the_relaxed_bare_face": "each element's outermost atom lies at a depth of 0.0 Å for I and 1.8 Å for Y", "hse06_gap_eV": 3.38, "r2scan_rvv10_gap_without_spin_orbit_coupling_eV": 3.11, "spin_orbit_coupling_included": true, "bare_ionisation_energy_eV": 6.67, "bare_electron_affinity_eV": 3.29}, "film": {"formula": "MoTe2", "space_group": "P6_3/mmc", "lattice_lengths_A": [3.546, 3.546, 14.239], "face": "(0001)", "cells_in_the_ending": 1, "outer_planes_before_relaxing": "Te, Mo at 1.8 Å", "on_the_relaxed_bare_face": "each element's outermost atom lies at a depth of 0.0 Å for Te and 1.8 Å for Mo", "note": "The lattice lengths are the unstrained crystal's, and the bare levels the strained film's.", "hse06_gap_eV": 1.21, "r2scan_rvv10_gap_without_spin_orbit_coupling_eV": 0.9, "spin_orbit_coupling_included": true, "bare_ionisation_energy_eV": 5.19, "bare_electron_affinity_eV": 3.98}, "fit": "13 cells of MoTe₂(0001) on 3 of YI₃(0001), with [2-750] along [10-10], in 146.4 Å² and 228 atoms; the film is strained by +1.7% and +1.7% in the plane and −1.1% along its normal", "values": {"valence_offset_eV": 1.55, "conduction_offset_eV": -0.62, "work_of_separation_J_per_m2": 0.21, "shortest_distance_across_A": 3.94, "interface_dipole_eV": 0.08, "alignment": "straddling (type I), with the lower conduction edge in MoTe₂ and the higher valence edge in MoTe₂"}, "standard_errors": {}, "definitions": {"valence_offset_eV": "The film's valence edge less the substrate's.", "conduction_offset_eV": "The film's conduction edge less the substrate's.", "work_of_separation_J_per_m2": "The energy to part the interface into two relaxed slabs, with the film still strained.", "shortest_distance_across_A": "The shortest distance between an atom of the substrate and one of the film.", "interface_dipole_eV": "How far joining raises the film's levels against the substrate's, from where a common vacuum level puts them."}, "search": ["the learned potential PET-MAD, with D3's dispersion, relaxed 32 placings, and has a work of separation of 0.20 J/m² for this one", "YI₃ ends, before relaxing and in one cell of its face, in I₃, Y₂ at 1.8 Å", "MoTe₂ ends, before relaxing and in one cell of its face, in Te, Mo at 1.8 Å"], "other_endings": [], "bonding": "shortest distance across 3.94 Å (Te–I, the film's atom first); contacts within 1.17 times their covalent radii and 0.7 Å of both atoms' shortest: none", "structure": {"cell_A": [[0.0, 13.004, 0.0], [-11.262, -6.502, 0.0], [0.0, 0.0, 60.48]], "symbols": "I I I Y Y I I I I I I Y Y I I I I I I Y Y I I I I I I Y Y I I I I I I Y Y I I I I I I Y Y I I I I I I Y Y I I I I I I Y Y I I I I I I Y Y I I I Te Mo Te Te Mo Te Te Mo Te Te Mo Te Te Mo Te Te Mo Te Te Mo Te Te Mo Te Te Mo Te Te Mo Te Te Mo Te Te Mo Te Te Mo Te Te Mo Te Te Mo Te Te Mo Te Te Mo Te Te Mo Te Te Mo Te Te Mo Te Te Mo Te Te Mo Te Te Mo Te Te Mo Te Te Mo Te Te Mo Te Te Mo Te Te Mo Te Te Mo Te Te Mo Te Te Mo Te Te Mo Te Te Mo Te Te Mo Te Te Mo Te Te Mo Te Te Mo Te Te Mo Te Te Mo Te Te Mo Te Te Mo Te Te Mo Te Te Mo Te Te Mo Te Te Mo Te Te Mo Te Te Mo Te Te Mo Te Te Mo Te Te Mo Te Te Mo Te Te Mo Te", "substrate_atoms": 72, "positions_from_the_learned_potential_A": [[-8.8, 6.43, 7.44], [-5.05, 4.4, 7.43], [-8.68, 2.16, 7.43], [-3.76, 6.5, 9.19], [-7.51, 4.33, 9.19], [-9.98, 4.4, 10.94], [-6.22, 6.43, 10.94], [-6.33, 2.17, 10.94], [-5.04, 4.27, 14.4], [-1.29, 2.23, 14.4], [-4.93, 0.01, 14.4], [-7.51, 4.33, 16.14], [-3.75, 2.17, 16.16], [-6.22, 2.23, 17.9], [-9.97, 4.27, 17.9], [-6.33, 6.5, 17.9], [-1.27, 2.1, 21.33], [-5.04, 0.05, 21.35], [-4.93, 4.32, 21.33], [-3.74, 2.16, 23.07], [-7.5, 0.01, 23.1], [-2.44, 0.09, 24.86], [-6.18, 2.09, 24.86], [-2.52, 4.34, 24.77], [-1.29, 6.43, 7.44], [-8.8, -2.1, 7.43], [-1.17, 2.16, 7.43], [-7.51, -0.0, 9.19], [-0.01, 4.33, 9.19], [-2.47, 4.4, 10.94], [-9.97, -0.07, 10.94], [-10.09, -4.34, 10.94], [-8.79, -2.23, 14.4], [-5.05, 8.73, 14.4], [-8.69, 6.51, 14.4], [-0.0, 4.33, 16.14], [-7.51, 8.67, 16.16], [-9.98, -4.27, 17.9], [-2.46, 4.27, 17.9], [-10.08, -0.01, 17.9], [-5.05, 8.61, 21.32], [-8.8, 6.57, 21.34], [-8.69, -2.15, 21.37], [-7.5, 8.67, 23.08], [-11.25, -6.49, 23.09], [-6.23, 6.52, 24.79], [-9.94, -4.41, 24.86], [-6.34, -2.17, 24.86], [-5.05, -0.07, 7.44], [-1.29, 10.9, 7.43], [-4.93, 8.66, 7.43], [-0.01, 13.0, 9.19], [-3.76, 10.83, 9.19], [-6.22, -2.1, 10.94], [-2.47, -0.07, 10.94], [-2.58, 8.67, 10.94], [-1.28, 10.77, 14.4], [-8.8, 2.23, 14.4], [-1.18, 6.51, 14.4], [-3.75, 10.84, 16.14], [-11.26, 2.17, 16.16], [-2.47, 8.74, 17.9], [-6.22, -2.23, 17.9], [-2.58, -0.01, 17.9], [-8.77, 2.12, 21.36], [-1.27, 6.58, 21.33], [-1.17, 10.86, 21.34], [-11.26, 2.18, 23.07], [-3.75, 6.5, 23.05], [-9.96, 0.11, 24.85], [-2.5, 8.64, 24.78], [-10.09, 4.35, 24.85], [-7.81, 2.2, 53.05], [-9.83, 2.71, 51.28], [-7.81, 2.2, 49.5], [-9.84, 2.7, 46.12], [-7.81, 2.2, 44.35], [-9.84, 2.7, 42.57], [-7.82, 2.19, 39.08], [-9.84, 2.69, 37.31], [-7.82, 2.19, 35.53], [-9.83, 2.7, 32.13], [-7.82, 2.19, 30.36], [-9.84, 2.68, 28.59], [-5.22, -0.3, 53.05], [-7.24, 0.21, 51.28], [-5.21, -0.3, 49.5], [-7.24, 0.2, 46.12], [-5.21, -0.3, 44.35], [-7.24, 0.2, 42.57], [-5.22, -0.31, 39.08], [-7.25, 0.19, 37.31], [-5.22, -0.31, 35.53], [-7.24, 0.19, 32.13], [-5.22, -0.31, 30.35], [-7.25, 0.19, 28.58], [-8.68, -1.3, 53.05], [-10.7, -0.79, 51.28], [-8.68, -1.3, 49.5], [-10.7, -0.8, 46.12], [-8.68, -1.3, 44.35], [-10.7, -0.8, 42.57], [-8.69, -1.31, 39.08], [-10.71, -0.81, 37.31], [-8.69, -1.31, 35.53], [-10.7, -0.81, 32.15], [-8.69, -1.31, 30.36], [-10.72, -0.82, 28.6], [-2.62, 10.21, 53.05], [-4.64, -2.29, 51.28], [-2.61, 10.21, 49.5], [-4.64, -2.3, 46.12], [-2.62, 10.2, 44.35], [-4.64, -2.3, 42.57], [-2.62, 10.19, 39.08], [-4.65, -2.31, 37.31], [-2.62, 10.2, 35.53], [-4.65, -2.3, 32.14], [-2.62, 10.2, 30.37], [-4.64, -2.31, 28.58], [-6.08, 9.21, 53.05], [-8.1, -3.3, 51.28], [-6.08, 9.21, 49.5], [-8.1, -3.3, 46.12], [-6.08, 9.2, 44.35], [-8.1, -3.3, 42.57], [-6.09, 9.19, 39.08], [-8.11, -3.31, 37.31], [-6.09, 9.19, 35.53], [-8.11, -3.31, 32.13], [-6.09, 9.2, 30.37], [-8.11, -3.31, 28.58], [-9.55, -4.8, 53.05], [-0.3, 2.21, 51.28], [-9.54, -4.8, 49.5], [-0.31, 2.2, 46.12], [-9.55, -4.8, 44.35], [-0.31, 2.2, 42.57], [-9.55, -4.81, 39.08], [-0.32, 2.19, 37.31], [-9.55, -4.81, 35.53], [-0.31, 2.18, 32.14], [-9.56, -4.81, 30.36], [-0.33, 2.2, 28.58], [-0.02, 7.71, 53.05], [-2.04, 8.21, 51.28], [-0.01, 7.7, 49.5], [-2.04, 8.2, 46.12], [-0.02, 7.7, 44.35], [-2.04, 8.2, 42.57], [-0.03, 7.69, 39.08], [-2.05, 8.19, 37.31], [-0.03, 7.69, 35.53], [-2.04, 8.2, 32.15], [-0.02, 7.69, 30.38], [-2.04, 8.19, 28.62], [-3.48, 6.7, 53.05], [-5.5, 7.21, 51.28], [-3.48, 6.7, 49.5], [-5.5, 7.2, 46.12], [-3.48, 6.7, 44.35], [-5.51, 7.2, 42.57], [-3.49, 6.69, 39.08], [-5.51, 7.19, 37.31], [-3.49, 6.69, 35.53], [-5.52, 7.2, 32.15], [-3.49, 6.7, 30.39], [-5.5, 7.2, 28.6], [-6.95, 5.7, 53.05], [-8.97, 6.21, 51.28], [-6.94, 5.7, 49.5], [-8.97, 6.2, 46.12], [-6.95, 5.7, 44.35], [-8.97, 6.2, 42.57], [-6.96, 5.69, 39.08], [-8.98, 6.19, 37.31], [-6.96, 5.69, 35.53], [-8.98, 6.2, 32.13], [-6.96, 5.7, 30.36], [-8.97, 6.2, 28.58], [-10.41, 4.7, 53.05], [-1.17, 11.71, 51.28], [-10.41, 4.7, 49.5], [-1.17, 11.7, 46.12], [-10.41, 4.7, 44.35], [-1.17, 11.7, 42.57], [-10.42, 4.69, 39.08], [-1.18, 11.7, 37.31], [-10.42, 4.69, 35.53], [-1.17, 11.7, 32.13], [-10.42, 4.7, 30.35], [-1.18, 11.69, 28.58], [-0.88, 4.2, 53.05], [-2.9, 4.71, 51.28], [-0.88, 4.2, 49.5], [-2.91, 4.7, 46.12], [-0.88, 4.2, 44.35], [-2.91, 4.7, 42.57], [-0.89, 4.19, 39.08], [-2.91, 4.69, 37.31], [-0.89, 4.19, 35.53], [-2.92, 4.69, 32.16], [-0.89, 4.19, 30.38], [-2.92, 4.7, 28.62], [-4.35, 3.2, 53.05], [-6.37, 3.71, 51.28], [-4.35, 3.2, 49.5], [-6.37, 3.7, 46.12], [-4.35, 3.2, 44.35], [-6.37, 3.7, 42.57], [-4.36, 3.19, 39.08], [-6.38, 3.69, 37.31], [-4.36, 3.19, 35.53], [-6.38, 3.7, 32.14], [-4.36, 3.2, 30.37], [-6.37, 3.7, 28.59], [-1.75, 0.7, 53.05], [-3.77, 1.21, 51.28], [-1.75, 0.7, 49.5], [-3.77, 1.2, 46.12], [-1.75, 0.7, 44.35], [-3.77, 1.2, 42.57], [-1.76, 0.69, 39.08], [-3.78, 1.19, 37.31], [-1.76, 0.69, 35.53], [-3.78, 1.19, 32.13], [-1.76, 0.69, 30.36], [-3.78, 1.2, 28.59]], "relaxed_positions_A": [[-8.8, 6.43, 7.44], [-5.05, 4.4, 7.43], [-8.68, 2.16, 7.43], [-3.76, 6.5, 9.19], [-7.51, 4.33, 9.19], [-9.98, 4.4, 10.94], [-6.22, 6.43, 10.94], [-6.33, 2.17, 10.94], [-5.04, 4.27, 14.4], [-1.29, 2.23, 14.4], [-4.93, 0.01, 14.4], [-7.51, 4.33, 16.14], [-3.75, 2.17, 16.16], [-6.22, 2.23, 17.9], [-9.97, 4.27, 17.9], [-6.33, 6.5, 17.9], [-1.26, 2.1, 21.35], [-5.03, 0.04, 21.37], [-4.93, 4.32, 21.33], [-3.74, 2.16, 23.09], [-7.5, 0.01, 23.12], [-2.44, 0.09, 24.89], [-6.18, 2.09, 24.88], [-2.5, 4.34, 24.78], [-1.29, 6.43, 7.44], [-8.8, -2.1, 7.43], [-1.17, 2.16, 7.43], [-7.51, -0.0, 9.19], [-0.01, 4.33, 9.19], [-2.47, 4.4, 10.94], [-9.97, -0.07, 10.94], [-10.09, -4.34, 10.94], [-8.79, -2.23, 14.4], [-5.05, 8.73, 14.4], [-8.69, 6.51, 14.4], [0.0, 4.33, 16.14], [-7.51, 8.67, 16.16], [-9.98, -4.27, 17.9], [-2.46, 4.27, 17.9], [-10.08, -0.01, 17.9], [-5.04, 8.61, 21.33], [-8.8, 6.57, 21.35], [-8.7, -2.15, 21.38], [-7.5, 8.67, 23.1], [-11.25, -6.49, 23.13], [-6.23, 6.5, 24.8], [-9.93, -4.41, 24.9], [-6.34, -2.17, 24.88], [-5.05, -0.07, 7.44], [-1.29, 10.9, 7.43], [-4.93, 8.66, 7.43], [-0.01, 13.0, 9.19], [-3.76, 10.83, 9.19], [-6.22, -2.1, 10.94], [-2.47, -0.07, 10.94], [-2.58, 8.67, 10.94], [-1.28, 10.77, 14.4], [-8.8, 2.23, 14.4], [-1.18, 6.51, 14.4], [-3.75, 10.84, 16.14], [-11.26, 2.17, 16.16], [-2.47, 8.74, 17.9], [-6.22, -2.23, 17.9], [-2.58, -0.01, 17.9], [-8.77, 2.13, 21.37], [-1.27, 6.58, 21.34], [-1.16, 10.87, 21.35], [-11.26, 2.19, 23.1], [-3.75, 6.5, 23.07], [-9.96, 0.12, 24.88], [-2.51, 8.66, 24.78], [-10.1, 4.35, 24.9], [-7.81, 2.21, 53.16], [-9.83, 2.71, 51.39], [-7.81, 2.21, 49.62], [-9.84, 2.7, 46.23], [-7.81, 2.2, 44.46], [-9.84, 2.7, 42.68], [-7.82, 2.19, 39.2], [-9.84, 2.7, 37.42], [-7.82, 2.2, 35.64], [-9.84, 2.7, 32.19], [-7.82, 2.19, 30.41], [-9.85, 2.68, 28.65], [-5.22, -0.29, 53.16], [-7.24, 0.21, 51.39], [-5.21, -0.29, 49.62], [-7.24, 0.2, 46.23], [-5.22, -0.3, 44.46], [-7.24, 0.2, 42.68], [-5.22, -0.31, 39.2], [-7.25, 0.19, 37.42], [-5.22, -0.31, 35.64], [-7.25, 0.19, 32.18], [-5.23, -0.31, 30.41], [-7.25, 0.19, 28.64], [-8.68, -1.29, 53.16], [-10.7, -0.79, 51.39], [-8.68, -1.3, 49.62], [-10.7, -0.8, 46.23], [-8.68, -1.3, 44.46], [-10.7, -0.8, 42.68], [-8.69, -1.31, 39.2], [-10.71, -0.81, 37.42], [-8.69, -1.31, 35.64], [-10.71, -0.82, 32.2], [-8.69, -1.31, 30.42], [-10.73, -0.82, 28.67], [-2.62, 10.21, 53.16], [-4.64, -2.29, 51.39], [-2.61, 10.21, 49.62], [-4.64, -2.3, 46.23], [-2.62, 10.21, 44.46], [-4.64, -2.3, 42.68], [-2.62, 10.2, 39.2], [-4.65, -2.31, 37.42], [-2.62, 10.2, 35.64], [-4.65, -2.3, 32.19], [-2.62, 10.19, 30.43], [-4.64, -2.31, 28.65], [-6.08, 9.21, 53.16], [-8.1, -3.29, 51.39], [-6.08, 9.21, 49.62], [-8.1, -3.3, 46.23], [-6.08, 9.21, 44.46], [-8.11, -3.3, 42.68], [-6.09, 9.2, 39.2], [-8.11, -3.31, 37.42], [-6.09, 9.2, 35.64], [-8.12, -3.31, 32.19], [-6.09, 9.2, 30.42], [-8.11, -3.31, 28.64], [-9.55, -4.8, 53.16], [-0.31, 2.21, 51.39], [-9.54, -4.8, 49.62], [-0.31, 2.2, 46.23], [-9.55, -4.8, 44.46], [-0.31, 2.2, 42.68], [-9.55, -4.81, 39.2], [-0.32, 2.2, 37.42], [-9.56, -4.81, 35.64], [-0.32, 2.18, 32.19], [-9.56, -4.81, 30.41], [-0.33, 2.2, 28.65], [-0.02, 7.71, 53.16], [-2.04, 8.21, 51.39], [-0.01, 7.71, 49.62], [-2.04, 8.21, 46.23], [-0.02, 7.71, 44.46], [-2.04, 8.21, 42.68], [-0.03, 7.7, 39.2], [-2.05, 8.2, 37.42], [-0.03, 7.7, 35.64], [-2.04, 8.2, 32.21], [-0.02, 7.69, 30.44], [-2.04, 8.18, 28.68], [-3.48, 6.71, 53.16], [-5.5, 7.21, 51.39], [-3.48, 6.71, 49.62], [-5.5, 7.2, 46.23], [-3.48, 6.7, 44.46], [-5.51, 7.21, 42.68], [-3.49, 6.7, 39.2], [-5.51, 7.2, 37.42], [-3.49, 6.7, 35.64], [-5.53, 7.2, 32.2], [-3.49, 6.7, 30.45], [-5.5, 7.2, 28.67], [-6.95, 5.71, 53.16], [-8.97, 6.21, 51.39], [-6.95, 5.71, 49.62], [-8.97, 6.2, 46.23], [-6.95, 5.7, 44.46], [-8.97, 6.21, 42.68], [-6.96, 5.69, 39.2], [-8.98, 6.2, 37.42], [-6.96, 5.7, 35.64], [-8.99, 6.2, 32.18], [-6.96, 5.7, 30.42], [-8.98, 6.2, 28.64], [-10.41, 4.71, 53.16], [-1.17, 11.71, 51.39], [-10.41, 4.71, 49.62], [-1.17, 11.71, 46.23], [-10.41, 4.7, 44.46], [-1.18, 11.71, 42.68], [-10.42, 4.69, 39.2], [-1.18, 11.7, 37.42], [-10.42, 4.7, 35.64], [-1.18, 11.7, 32.19], [-10.42, 4.69, 30.41], [-1.18, 11.69, 28.64], [-0.88, 4.21, 53.16], [-2.9, 4.71, 51.39], [-0.88, 4.21, 49.62], [-2.91, 4.7, 46.23], [-0.88, 4.2, 44.46], [-2.91, 4.71, 42.68], [-0.89, 4.19, 39.2], [-2.91, 4.7, 37.42], [-0.89, 4.2, 35.64], [-2.92, 4.69, 32.21], [-0.9, 4.19, 30.44], [-2.92, 4.7, 28.68], [-4.35, 3.21, 53.16], [-6.37, 3.71, 51.39], [-4.35, 3.21, 49.62], [-6.37, 3.7, 46.23], [-4.35, 3.2, 44.46], [-6.37, 3.7, 42.68], [-4.36, 3.19, 39.2], [-6.38, 3.7, 37.42], [-4.36, 3.2, 35.64], [-6.39, 3.7, 32.19], [-4.37, 3.2, 30.43], [-6.38, 3.71, 28.65], [-1.75, 0.71, 53.16], [-3.77, 1.21, 51.39], [-1.75, 0.71, 49.62], [-3.77, 1.2, 46.23], [-1.75, 0.7, 44.46], [-3.77, 1.2, 42.68], [-1.76, 0.69, 39.2], [-3.78, 1.19, 37.42], [-1.76, 0.7, 35.64], [-3.79, 1.19, 32.19], [-1.77, 0.69, 30.41], [-3.79, 1.2, 28.65]], "largest_force_eV_per_A": 0.021}, "run_times": ["structure search with the learned potential PET-MAD and D3 (228 atoms): 238 s on 16 vCPUs (AMD EPYC).", "r²SCAN+rVV10 potentials and edges of a bulk crystal in our DFT code, 2 runs (6 to 8 atoms): 4 to 7 s each on 16 vCPUs (AMD EPYC).", "HSE06 band edges of a bulk crystal in our DFT code, 2 runs (6 to 8 atoms): 19 to 31 s each on 16 vCPUs (Intel Xeon).", "r²SCAN+rVV10 relaxation of a slab in our DFT code (228 atoms): 1,408 s on 60 vCPUs (Intel Xeon).", "r²SCAN+rVV10 single point of a slab in our DFT code (228 atoms): 269 s on 60 vCPUs (Intel Xeon).", "r²SCAN+rVV10 relaxation of a slab in our DFT code, 2 runs (72 to 156 atoms): 73 to 169 s each on 16 vCPUs (Intel Xeon).", "r²SCAN+rVV10 single point of a slab in our DFT code, 2 runs (72 to 156 atoms): 53 to 223 s each on 16 vCPUs (Intel Xeon).", "r²SCAN+rVV10 relaxation of a slab in our DFT code, with no result as it stopped with an error, 2 runs: 322 to 439 s each on 16 vCPUs (Intel Xeon).", "r²SCAN+rVV10 single point of a slab in our DFT code, with no result as it stopped with an error, 2 runs: 309 to 336 s each on 16 vCPUs (Intel Xeon)."]}